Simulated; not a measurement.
{"series": "Adsorption of N on hydroxylated Al₂O₃", "what_changes": "its form and face", "about": "These values are gathered from the members' own records, and the series may have further members that aren't given here. A pair of members is compared in the methods that have both. The methods disagree on it if two put it in opposite orders, each by more than any stated margin, and it's otherwise too close to tell if one is within that margin. Signs are counted likewise. A percentage is null where the mean size is within the margin. Agreement between methods doesn't show that they're right.", "quantities": [{"quantity": "adsorption energy, in eV", "methods_and_checks": ["Plane-wave PAW DFT, with one adsorbate in a periodic slab's cell. A learned potential proposed the poses, r²SCAN+rVV10 relaxed the best, and the other functionals took its lowest structure, which they relaxed again on metals and left as it was elsewhere, so another form may be lower in them. Each value is for the lowest structure found in which the adsorbate stays whole, counted from the clean slab and the free adsorbate, and is negative for binding. A member that reacted in every start, or in effect in its lowest structure, is missing. Reactions weren't searched for and no barrier was calculated, so a member with no remark on a lower product may be only metastable too. Members can also differ in their cell, as each one's coverage shows, and unlike surfaces in their slab's thickness and in how fully they're ended."], "members": [{"member": "hydroxylated α-Al₂O₃(0001), with 15.3 bridging OH per nm²", "note": "0.7 per nm²; no bond to the surface; the search also met a lower product of a reaction, at -1.92 eV in r²SCAN+rVV10; its class is unchecked against measurements", "r²SCAN+rVV10": -0.11, "rev-vdW-DF2": -0.12, "RPBE-D3": -0.13, "HSE06-D3": -0.09, "ωB97M-V": -0.09}, {"member": "hydroxylated α-Al₂O₃(1-102), with 4.1 terminal OH and 4.1 bridging OH per nm²", "note": "0.8 per nm²; N bonded to the surface's O at 1.43 Å, hydrogen-bonded, with 1 Al–O bond of the slab opened; counted from a metastable form of the clean slab; the search also met a lower product of a reaction, at -2.39 eV in r²SCAN+rVV10; its class is unchecked against measurements", "r²SCAN+rVV10": -1.14, "rev-vdW-DF2": -1.44, "RPBE-D3": -1.33, "HSE06-D3": -1.17, "ωB97M-V": -1.04}, {"member": "amorphous Al₂O₃ with 7.2 OH per nm²", "note": "0.9 per nm²; N bonded to the surface's Al at 1.87 Å, with 2 Al–O bonds of the slab opened, reaching below the outermost atoms; counted from a metastable form of the clean slab; the search also met a lower product of a reaction, at -2.18 eV in r²SCAN+rVV10; its class is unchecked against measurements", "r²SCAN+rVV10": -0.99, "rev-vdW-DF2": -1.34, "RPBE-D3": -1.14, "HSE06-D3": -1.1, "ωB97M-V": -0.91}], "agreement": {"margin": 0.05, "all methods": {"on_each_member's_sign": {"agree": 3, "disagree": 0}, "on_each_pair's_order": {"agree": 3, "disagree": 0}}, "rev-vdW-DF2 against r²SCAN+rVV10": {"on_each_member's_sign": {"agree": 3, "disagree": 0}, "on_each_pair's_order": {"agree": 3, "disagree": 0}, "mean_difference": -0.22, "mean_absolute_difference_as_percent_of_the_mean_size": 29.5, "mean_absolute_difference_in_changes_between_members_as_percent_of_their_mean_size": 33.0}, "RPBE-D3 against r²SCAN+rVV10": {"on_each_member's_sign": {"agree": 3, "disagree": 0}, "on_each_pair's_order": {"agree": 3, "disagree": 0}, "mean_difference": -0.12, "mean_absolute_difference_as_percent_of_the_mean_size": 16.1, "mean_absolute_difference_in_changes_between_members_as_percent_of_their_mean_size": 16.5}, "HSE06-D3 against r²SCAN+rVV10": {"on_each_member's_sign": {"agree": 3, "disagree": 0}, "on_each_pair's_order": {"agree": 3, "disagree": 0}, "mean_difference": -0.04, "mean_absolute_difference_as_percent_of_the_mean_size": 7.1, "mean_absolute_difference_in_changes_between_members_as_percent_of_their_mean_size": 12.6}, "ωB97M-V against r²SCAN+rVV10": {"on_each_member's_sign": {"agree": 3, "disagree": 0}, "on_each_pair's_order": {"agree": 3, "disagree": 0}, "mean_difference": 0.0667, "mean_absolute_difference_as_percent_of_the_mean_size": 8.9, "mean_absolute_difference_in_changes_between_members_as_percent_of_their_mean_size": 7.8}}}]}